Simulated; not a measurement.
{"material": "Fm-3m MgS(100) on P-4m2 AlInAs₂(001) [zincblende (100)]", "family": "junctions of semiconductors and insulators", "design": {"substrate": "AlInAs2", "film": "MgS", "fit": 1}, "method": "One abrupt interface between two stoichiometric slabs in vacuum, at 0 K, with the film strained to the substrate. Indices are on the axes of each space group's standard setting. Each crystal was relaxed beforehand in r²SCAN+rVV10 in VASP. The learned potential PET-MAD ranked its faces and endings, and with D3 chose the arrangement, and but for magnetic metals and some other magnets set the film's thinning and inner displacements and each slab's far face, which DFT holds as they are. r²SCAN+rVV10 in our DFT code (PAW, 480 eV, dipole correction) relaxed up to 6 Å on each side of the interface, and the same atoms of each slab alone, for up to three pairs of endings. The values are those of the pair with the highest work of separation less the cost of its two cuts, which is the potential's less what the bare slabs gain in DFT. Band edges are those of the unstrained bulk crystals in HSE06, plus any spin–orbit shift from r²SCAN in VASP, lined up by the atoms' potentials in each slab's middle, and followed to the interface along any field there.", "check_against_measurements": {"summary": "The valence offsets were compared with published measurements on 103 pairs, whatever face was measured, and the conduction offsets on 40, many of them derived from measured gaps. They were 0.91 and 0.93 eV off (root mean square). Half of the valence offsets were within 0.38 eV, but 19 missed by over 1 eV, and the worst by 3.9 eV. Sorted afterwards, those with a face that is said to be made neutral by a partly filled plane, or with a warning of a field, did no better than predicting no change, and those with a gap of over 6 eV were about 1.2 eV off. The work and the dipole are unchecked. About a fifth of the library was added after this comparison: most of its magnets, ordered alloys and semimetals, every crystal of over 24 atoms, and those with Pr, Nd or a noble gas.", "properties": {"valence offset": {"bar": "missed, with a mean error in a change of 0.92 eV, against a bar of 0.35 and 1.76 for predicting no change", "least_change_taken_as_resolved": "0.95 eV"}, "conduction offset": {"bar": "missed, with a mean error in a change of 0.70 eV, against a bar of 0.35 and 1.42 for predicting no change", "least_change_taken_as_resolved": "0.95 eV"}}}, "warnings": ["Under this face, AlInAs₂'s ordered cell has planes with unlike shares of In and Al, where a random alloy's are alike. So its bare levels and the values belong to this ordering and ending, and needn't be the alloy's.", "AlInAs₂ is a small ordered cell, which stands for a crystal whose mixed atoms are usually disordered. Its gap and band edges may differ from a random one's by a few tenths of an eV.", "Nothing tests how far the two crystals would react in time, or whether this interface could be grown. Other faces, endings or oxygen contents can give very different values."], "caution": "Some of these results are doubtful; see the notes after them.", "substrate": {"formula": "AlInAs2", "space_group": "P-4m2", "lattice_lengths_A": [4.14, 4.14, 5.898], "face": "(001)", "cells_in_the_ending": 2, "outer_planes_before_relaxing": "In, As₂ at 1.6 Å, Al₂ at 2.9 Å", "on_the_relaxed_bare_face": "each element's outermost atom lies at a depth of 0.0 Å for In, 0.3 Å for As and 1.7 Å for Al", "hse06_gap_eV": 1.4, "r2scan_rvv10_gap_without_spin_orbit_coupling_eV": 1.22, "spin_orbit_coupling_included": true, "bare_ionisation_energy_eV": 4.91, "bare_electron_affinity_eV": 3.51}, "film": {"formula": "MgS", "space_group": "Fm-3m", "lattice_lengths_A": [5.18, 5.18, 5.18], "face": "(100)", "cells_in_the_ending": 1, "outer_planes_before_relaxing": "MgS, MgS at 2.6 Å", "on_the_relaxed_bare_face": "each element's outermost atom lies at a depth of 0.0 Å for S and 0.2 Å for Mg", "note": "The lattice lengths are the unstrained crystal's, and the bare levels the strained film's.", "hse06_gap_eV": 3.83, "r2scan_rvv10_gap_without_spin_orbit_coupling_eV": 3.46, "spin_orbit_coupling_included": false, "bare_ionisation_energy_eV": 5.99, "bare_electron_affinity_eV": 2.15}, "fit": "5 cells of MgS(100) on 4 of AlInAs₂(001), with [031] along [010], in 68.6 Å² and 134 atoms; the film is strained by +1.1% and +1.1% in the plane and −0.4% along its normal", "values": {"valence_offset_eV": -1.65, "conduction_offset_eV": 0.79, "work_of_separation_J_per_m2": 0.43, "shortest_distance_across_A": 2.74, "interface_dipole_eV": -0.57, "alignment": "straddling (type I), with the lower conduction edge in AlInAs₂ and the higher valence edge in AlInAs₂"}, "standard_errors": {}, "definitions": {"valence_offset_eV": "The film's valence edge less the substrate's.", "conduction_offset_eV": "The film's conduction edge less the substrate's.", "work_of_separation_J_per_m2": "The energy to part the interface into two relaxed slabs, with the film still strained.", "shortest_distance_across_A": "The shortest distance between an atom of the substrate and one of the film.", "interface_dipole_eV": "How far joining raises the film's levels against the substrate's, from where a common vacuum level puts them."}, "search": ["the learned potential PET-MAD, with D3's dispersion, relaxed 32 placings, and has a work of separation of 0.45 J/m² for this one", "AlInAs₂(001) is made neutral by a partly filled outer plane, and ends, before relaxing and in 2 cells of its face, in In, As₂ at 1.6 Å, Al₂ at 2.9 Å", "MgS ends, before relaxing and in one cell of its face, in MgS, MgS at 2.6 Å", "AlInAs₂'s indices are on its ordered cell's axes, and its (001) is the (100) face of its parent zincblende"], "other_endings": [], "bonding": "shortest distance across 2.74 Å (S–In, the film's atom first); contacts within 1.17 times their covalent radii and 0.7 Å of both atoms' shortest: S–In 2.9 per nm² at 2.74 Å, Mg–As 2.9 per nm² at 2.99 Å", "structure": {"cell_A": [[0.0, 8.28, 0.0], [-8.28, 0.0, 0.0], [0.0, 0.0, 53.76]], "symbols": "In As As Al Al As As In In As As Al Al As As In In As As Al Al As As In In As As Al Al As As In In As As Al Al As As In In As As Al Al As As In In As As Al Al As As In In As As Al Al As As In Mg S Mg S Mg S Mg S Mg S Mg S Mg S Mg S Mg S Mg S Mg S Mg S Mg S Mg S Mg S Mg S Mg S Mg S Mg S Mg S Mg S Mg S Mg S Mg S Mg S Mg S Mg S Mg S Mg S Mg S Mg S Mg S Mg S Mg S Mg S", "substrate_atoms": 64, "positions_from_the_learned_potential_A": [[-0.0, 0.01, 7.09], [-8.28, 5.82, 7.29], [-0.0, 2.47, 7.29], [-6.21, 2.07, 8.71], [-6.21, 6.21, 8.71], [-6.19, 4.14, 10.09], [-2.09, 4.14, 10.09], [0.0, 0.0, 11.68], [0.0, 4.14, 11.68], [0.0, 6.21, 13.29], [0.0, 2.07, 13.29], [-6.21, 2.07, 14.63], [-6.21, 6.21, 14.63], [-6.21, 4.14, 15.98], [-2.07, 4.14, 15.98], [0.0, 0.0, 17.58], [0.0, 4.14, 17.58], [0.0, 6.21, 19.18], [0.0, 2.07, 19.18], [-6.21, 2.07, 20.53], [-6.21, 6.21, 20.53], [-6.21, 4.14, 21.88], [-2.07, 4.14, 21.88], [0.0, 0.0, 23.48], [0.0, 4.14, 23.48], [-8.25, 6.19, 25.05], [-8.26, 2.09, 25.1], [-6.21, 2.07, 26.54], [-6.21, 6.21, 26.46], [-5.79, 4.18, 27.92], [-2.41, 4.19, 27.75], [-8.26, 4.47, 28.42], [-4.14, 4.15, 7.09], [-4.14, 1.68, 7.29], [-4.14, 6.61, 7.29], [-2.07, 6.21, 8.71], [-2.07, 2.07, 8.71], [-2.05, 8.28, 10.09], [-6.23, 8.28, 10.09], [-4.14, 4.14, 11.68], [-4.14, 0.0, 11.68], [-4.14, 2.07, 13.29], [-4.14, 6.21, 13.29], [-2.07, 6.21, 14.63], [-2.07, 2.07, 14.63], [-2.07, 0.0, 15.98], [-6.21, 0.0, 15.98], [-4.14, 4.14, 17.58], [-4.14, 0.0, 17.58], [-4.14, 2.07, 19.18], [-4.14, 6.21, 19.18], [-2.07, 6.21, 20.53], [-2.07, 2.07, 20.53], [-2.07, 0.0, 21.88], [-6.21, 0.0, 21.88], [-4.14, 4.14, 23.48], [-4.14, 0.0, 23.48], [-4.17, 2.05, 25.1], [-4.17, 6.23, 25.05], [-2.07, 6.21, 26.33], [-2.07, 2.07, 26.43], [-1.74, 8.24, 27.76], [-6.64, 8.23, 27.92], [-4.17, 7.94, 28.42], [-7.04, 7.86, 46.49], [-1.25, 0.41, 46.67], [-1.24, 0.41, 44.08], [-0.42, 2.89, 44.0], [-3.73, 1.24, 41.45], [-1.25, 0.41, 41.45], [-1.25, 0.41, 38.87], [-2.07, 6.21, 38.87], [-3.73, 1.24, 36.29], [-1.25, 0.41, 36.29], [-1.21, 0.39, 33.73], [-3.75, 1.21, 33.78], [-3.68, 1.33, 31.36], [-1.26, 0.42, 31.2], [-3.73, 1.24, 46.49], [-6.21, 2.07, 46.67], [-6.21, 2.07, 44.08], [-5.39, 4.55, 44.0], [-0.42, 2.9, 41.45], [-6.21, 2.07, 41.45], [-6.21, 2.07, 38.87], [-7.04, 7.87, 38.87], [-0.42, 2.9, 36.29], [-6.21, 2.07, 36.29], [-6.21, 2.07, 33.68], [-0.4, 2.93, 33.78], [-0.47, 2.8, 31.36], [-6.21, 2.07, 31.11], [-5.39, 4.55, 46.49], [-7.87, 5.38, 46.67], [-7.87, 5.38, 44.08], [-7.04, 7.86, 44.0], [-2.07, 6.21, 41.45], [-7.87, 5.38, 41.45], [-7.87, 5.38, 38.87], [-0.42, 2.9, 38.87], [-2.07, 6.21, 36.29], [-7.87, 5.38, 36.29], [-7.84, 5.4, 33.73], [-2.07, 6.21, 33.73], [-2.07, 6.21, 31.26], [-7.95, 5.37, 30.91], [-2.07, 6.21, 46.49], [-4.56, 7.03, 46.67], [-4.56, 7.04, 44.08], [-3.73, 1.24, 44.0], [-7.04, 7.87, 41.45], [-4.56, 7.04, 41.45], [-4.56, 7.04, 38.87], [-5.38, 4.55, 38.87], [-7.04, 7.87, 36.29], [-4.56, 7.04, 36.29], [-4.58, 7.02, 33.73], [-7.02, 7.83, 33.61], [-7.09, 7.97, 30.89], [-4.48, 7.04, 30.91], [-0.42, 2.9, 46.49], [-2.9, 3.72, 46.67], [-2.9, 3.72, 44.08], [-2.07, 6.21, 44.0], [-5.38, 4.55, 41.45], [-2.9, 3.73, 41.45], [-2.9, 3.73, 38.87], [-3.73, 1.24, 38.87], [-5.38, 4.55, 36.29], [-2.9, 3.73, 36.29], [-2.94, 3.74, 33.73], [-5.41, 4.59, 33.61], [-5.34, 4.44, 30.89], [-2.88, 3.71, 31.19]], "relaxed_positions_A": [[-0.0, 0.01, 7.09], [-8.28, 5.82, 7.29], [-0.0, 2.47, 7.29], [-6.21, 2.07, 8.71], [-6.21, 6.21, 8.71], [-6.19, 4.14, 10.09], [-2.09, 4.14, 10.09], [0.0, 0.0, 11.68], [0.0, 4.14, 11.68], [0.0, 6.21, 13.29], [0.0, 2.07, 13.29], [-6.21, 2.07, 14.63], [-6.21, 6.21, 14.63], [-6.21, 4.14, 15.98], [-2.07, 4.14, 15.98], [0.0, 0.0, 17.58], [0.0, 4.14, 17.58], [0.0, 6.21, 19.18], [0.0, 2.07, 19.18], [-6.21, 2.07, 20.53], [-6.21, 6.21, 20.53], [-6.21, 4.14, 21.88], [-2.07, 4.14, 21.88], [0.0, 0.0, 23.48], [0.0, 4.14, 23.48], [-8.25, 6.19, 25.05], [-8.26, 2.09, 25.11], [-6.21, 2.07, 26.54], [-6.21, 6.21, 26.45], [-5.79, 4.19, 27.93], [-2.43, 4.19, 27.8], [-8.27, 4.47, 28.41], [-4.14, 4.15, 7.09], [-4.14, 1.68, 7.29], [-4.14, 6.61, 7.29], [-2.07, 6.21, 8.71], [-2.07, 2.07, 8.71], [-2.05, 8.28, 10.09], [-6.23, 8.28, 10.09], [-4.14, 4.14, 11.68], [-4.14, 0.0, 11.68], [-4.14, 2.07, 13.29], [-4.14, 6.21, 13.29], [-2.07, 6.21, 14.63], [-2.07, 2.07, 14.63], [-2.07, 0.0, 15.98], [-6.21, 0.0, 15.98], [-4.14, 4.14, 17.58], [-4.14, 0.0, 17.58], [-4.14, 2.07, 19.18], [-4.14, 6.21, 19.18], [-2.07, 6.21, 20.53], [-2.07, 2.07, 20.53], [-2.07, 0.0, 21.88], [-6.21, 0.0, 21.88], [-4.14, 4.14, 23.48], [-4.14, 0.0, 23.48], [-4.17, 2.05, 25.11], [-4.17, 6.23, 25.05], [-2.07, 6.21, 26.35], [-2.07, 2.07, 26.44], [-1.72, 8.23, 27.79], [-6.64, 8.23, 27.93], [-4.15, 7.94, 28.4], [-7.04, 7.86, 46.53], [-1.25, 0.41, 46.71], [-1.24, 0.41, 44.11], [-0.42, 2.89, 44.04], [-3.73, 1.24, 41.49], [-1.24, 0.41, 41.49], [-1.24, 0.41, 38.91], [-2.07, 6.21, 38.91], [-3.73, 1.24, 36.33], [-1.24, 0.41, 36.33], [-1.2, 0.39, 33.75], [-3.74, 1.21, 33.81], [-3.69, 1.32, 31.37], [-1.26, 0.43, 31.23], [-3.73, 1.24, 46.53], [-6.21, 2.06, 46.71], [-6.21, 2.07, 44.11], [-5.38, 4.55, 44.04], [-0.42, 2.89, 41.49], [-6.21, 2.07, 41.49], [-6.21, 2.07, 38.91], [-7.04, 7.86, 38.91], [-0.42, 2.89, 36.33], [-6.21, 2.07, 36.33], [-6.21, 2.07, 33.7], [-0.4, 2.93, 33.81], [-0.46, 2.81, 31.37], [-6.21, 2.07, 31.14], [-5.39, 4.55, 46.53], [-7.87, 5.38, 46.71], [-7.87, 5.38, 44.11], [-7.04, 7.86, 44.04], [-2.07, 6.21, 41.49], [-7.87, 5.38, 41.49], [-7.87, 5.38, 38.91], [-0.42, 2.89, 38.91], [-2.07, 6.21, 36.33], [-7.87, 5.38, 36.33], [-7.84, 5.4, 33.73], [-2.07, 6.21, 33.77], [-2.07, 6.21, 31.26], [-7.94, 5.37, 30.97], [-2.07, 6.21, 46.53], [-4.56, 7.03, 46.71], [-4.55, 7.03, 44.11], [-3.73, 1.24, 44.04], [-7.04, 7.86, 41.49], [-4.56, 7.03, 41.49], [-4.56, 7.03, 38.91], [-5.38, 4.55, 38.91], [-7.04, 7.86, 36.33], [-4.56, 7.03, 36.33], [-4.58, 7.01, 33.73], [-7.02, 7.83, 33.67], [-7.08, 7.96, 30.87], [-4.48, 7.05, 30.97], [-0.42, 2.89, 46.53], [-2.9, 3.72, 46.71], [-2.9, 3.72, 44.11], [-2.07, 6.2, 44.04], [-5.38, 4.55, 41.49], [-2.9, 3.72, 41.49], [-2.9, 3.72, 38.91], [-3.73, 1.24, 38.91], [-5.38, 4.55, 36.33], [-2.9, 3.72, 36.33], [-2.94, 3.74, 33.75], [-5.41, 4.58, 33.67], [-5.35, 4.45, 30.87], [-2.89, 3.71, 31.23]], "largest_force_eV_per_A": 0.044}, "notes_on_the_results": {"known_limit": "Our DFT code often warns that a k-mesh, which is shifted off Γ, lacks the crystal's symmetry. For 107 bulk crystals with that warning, the HSE06 gaps were within 0.1 eV of VASP's. Its effect on the slabs is untested. ", "warnings": ["AlInAs₂'s bare levels, and so the dipole, are those of its partly filled plane, and may be far from a real surface's. So may the line-up, where the crystals hardly bond."]}, "run_times": ["structure search with the learned potential PET-MAD and D3 (134 atoms): 212 s on 16 vCPUs (AMD EPYC).", "r²SCAN+rVV10 potentials and edges of a bulk crystal in our DFT code, 2 runs (2 to 4 atoms): 3 to 4 s each on 16 vCPUs (AMD EPYC).", "HSE06 band edges of a bulk crystal in our DFT code, 2 runs (2 to 4 atoms): 4 to 7 s each on 16 vCPUs (AMD EPYC).", "r²SCAN+rVV10 relaxation of a slab in our DFT code, 3 runs (64 to 134 atoms): 61 to 347 s each on 16 vCPUs (Intel Xeon).", "r²SCAN+rVV10 single point of a slab in our DFT code, 3 runs (64 to 134 atoms): 60 to 590 s each on 16 vCPUs (Intel Xeon)."]}